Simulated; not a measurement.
{"property": "how strain changes a point defect's energies", "host": "β-Ga2O3", "formula": "Ga2O3", "defect": "Ge on a site of Ga paired with N on a site of O", "symbol": "Ge_Ga–N_O", "method": "Plane-wave PAW DFT, in a supercell of 170 sites with one k-point away from Γ, Gaussian smearing of 0.01 eV and no symmetry, at 0 K and without vibrations, dispersion or spin–orbit coupling. Each charge starts from its own lowest site, structure and spin, which a search of many sites, rebonded shapes and random moves had found in r²SCAN and HSE06, without strain and with an older build. HSE06 relaxed the atoms to 0.005 eV/Å without strain, and to 0.01 at each strain of the series. DD-r²SCAN and r²SCAN each moved the atoms again, without strain. Each method has its own lattice and elastic constants, and its cutoff's middle is 510 eV in HSE06, 570 eV in DD-r²SCAN and 570 eV in r²SCAN. DD-r²SCAN is a dielectric-dependent global hybrid on r²SCAN, whose 26.5% of exact exchange is the inverse of r²SCAN's optical permittivity. G₀W₀ gives only the slope of the host's gap, on r²SCAN's orbitals and lattice and among 4×2×2 k-points, and warned that its gap or screening isn't converged. Each relaxed cell was searched for lower electronic states, with an open shell's net spin held. A strained one starts from the unstrained structure and magnetic order, so another form may come lower under strain. Dipoles come from the stress less the perfect supercell's, averaged over the defect's own symmetry. Charged formation energies have Kumagai and Oba's correction, with r²SCAN's static permittivity and its slope in the strain. Their dipoles take the band edge's own slope, in place of the program's estimated offset.", "known_error": "Against measurements, and as a share of their mean size, HSE06 missed the volumes of 12 dopants in Si, Ge, GaAs and diamond by 20% on average, the pressure shifts of 16 levels in Si, Ge, GaAs and InP by 19%, and the traceless dipoles of 6 defects in Si and diamond by 26%, with every clear sign right. Most of those levels' shifts are largely the band's own. No other host was checked, and so no oxide or nitride.", "definitions": "Strain and stress are positive in tension. The conventional cell's a lies along x and its b in the plane of x and y, and tensors are listed as xx, yy, zz, yz, xz and xy. The elastic dipole is minus the formation energy's slope in the strain, with the atoms' chemical potentials fixed. The relaxation volume is that energy's slope in the pressure, where 1 Å³ is 6.24 meV/GPa. It's the crystal's change of volume at a fixed number of sites. An atom's listed neighbours are only its nearest, and may leave out bonds that are over about a tenth longer. A charged defect's values depend on where its electrons go, and have the Fermi level tied to the valence band's top unless they name the conduction band. Where a strain splits either edge, dipoles and slopes take its mean, while the series takes the highest valence state and the lowest conduction one. Under biaxial strain the crystal is a film on the named plane with a free face, and under uniaxial stress a bar along the named direction with free sides, both by linear elasticity. The values hold only for the printed form and its copies under the host's symmetry. Any form on an unlike site or along an unlike bond wasn't strained, though it can lie close in energy and have slopes of the other sign.", "notes": ["At the charge +2: In the search this pair lay above its separated parts at every Fermi level, so it isn't bound, and would last only while they can't move.", "By the search it can also take the charge +3 and +5, at which it wasn't strained.", "All the methods share a supercell and k-point that needn't have the host's symmetry. Where an unpaired electron has nearly equal orbitals to choose from, that can pick one or turn the dipole."], "host_crystal": {"space_group": "C2/m", "a_b_c_Å": {"HSE06": [12.279, 3.042, 5.808], "DD-r²SCAN": [12.163, 3.017, 5.77], "r²SCAN": [12.256, 3.04, 5.809]}, "β_in_HSE06_degrees": 103.8, "volume_per_atom_Å3": {"HSE06": 10.53, "DD-r²SCAN": 10.28, "r²SCAN": 10.51}, "bulk_modulus_GPa": {"HSE06": 181, "DD-r²SCAN": 197, "r²SCAN": 181}, "elastic_constants_in_HSE06_GPa": {"C11": 246, "C12": 127, "C13": 135, "C15": -19, "C22": 357, "C23": 81, "C25": 14, "C33": 358, "C35": 8, "C44": 52, "C46": 18, "C55": 76, "C66": 99}, "band_gap_eV": {"HSE06": 4.19, "DD-r²SCAN": 5.74, "r²SCAN": 3.02}, "gap_under_pressure_meV_per_GPa": {"HSE06": 46.3, "DD-r²SCAN": 44.7, "r²SCAN": 45.0, "G₀W₀": 53.8}, "dipole_to_add_per_unit_charge_for_the_conduction_band_in_HSE06_eV": [8.4, 7.8, 9.0, 0.0, -0.6, 0.0]}, "states": [{"charge": 2, "net_spin_μB": 0, "structure_in_HSE06": {"point_group_within_0.1_Å": "m", "in_words": "One N has 1 O at 1.50 Å, 2 Ga at 1.99 Å and 1 Ge at 2.00 Å, and lies 0.60 Å from a site of O, which in the perfect crystal has 3 neighbours at a mean 1.87 Å. One Ge has 5 O at 1.86 to 2.00 Å and 1 N at 2.00 Å, and lies on a site of Ga, which in the perfect crystal has 6 neighbours at a mean 2.00 Å. The host's other largest moves are O by 0.72 Å.", "nearest_atoms_Å": ["N -1.00 0.00 0.09", "Ge 1.00 0.00 -0.09", "O -1.32 0.00 1.55", "O 1.17 1.42 -1.28", "O 1.17 -1.42 -1.28", "O 2.81 0.00 0.43", "Ga -1.96 1.54 -0.72", "Ga -1.96 -1.54 -0.73", "O 0.88 -1.49 1.23", "O 0.87 1.49 1.24"]}, "Bader_charges_and_volumes_in_HSE06": "N -0.91 e and 10.7 Å³; Ge +2.52 e and 6.4 Å³; the perfect host's Ga +2.01 e and 7.7 Å³; the perfect host's O -1.34 e and 12.4 Å³", "elastic_dipole_eV": {"HSE06": [6.9, 3.5, -7.9, 0.0, 0.9, 0.0], "r²SCAN": [6.5, 3.6, -7.2, 0.0, 0.8, 0.0]}, "relaxation_volume_Å3": {"HSE06": 1.6, "DD-r²SCAN": 1.8, "r²SCAN": 1.8}, "relaxation_volume_with_the_Fermi_level_at_the_conduction_band_Å3": {"HSE06": 16.5, "DD-r²SCAN": 16.1, "r²SCAN": 16.2}, "slopes_of_the_formation_energy": {"meV_per_%_of_biaxial_strain": {"(0 0 1)": {"HSE06": -153, "DD-r²SCAN": -165, "r²SCAN": -148}}, "meV_per_%_of_strain_under_uniaxial_stress": {"[1 0 0]": {"HSE06": -86, "DD-r²SCAN": -95, "r²SCAN": -82}}}}, {"charge": 1, "net_spin_μB": 1, "structure_in_HSE06": {"point_group_within_0.04_Å": "1", "in_words": "One Ge has 3 O at 1.76 to 1.77 Å and 1 N at 1.83 Å, and lies on a site of Ga, which in the perfect crystal has 4 neighbours at a mean 1.84 Å. One N has 1 Ge at 1.83 Å and 2 Ga at 1.92 to 2.01 Å, and lies on a site of O, which in the perfect crystal has 3 neighbours at a mean 1.87 Å. The largest moments, in μB, are 0.76 on N.", "nearest_atoms_Å": ["Ge -0.50 0.76 -0.15", "N 0.49 -0.76 0.15", "O -0.94 0.74 -1.85", "O 0.45 2.22 0.12", "O -1.79 0.75 1.06", "Ga -0.52 -2.35 -0.16", "Ga 2.48 -0.79 0.48"]}, "Bader_charges_and_volumes_in_HSE06": "Ge +2.43 e and 7.8 Å³; N -1.17 e and 12.8 Å³", "elastic_dipole_eV": {"HSE06": [1.6, 2.8, -1.5, 0.1, 1.1, 0.0], "DD-r²SCAN": [1.7, 3.0, -1.4, 0.0, 0.0], "r²SCAN": [1.3, 2.6, -1.6, 0.1, 1.0, 0.0]}, "relaxation_volume_Å3": {"HSE06": 1.0, "DD-r²SCAN": 1.0, "r²SCAN": 0.8}, "relaxation_volume_with_the_Fermi_level_at_the_conduction_band_Å3": {"HSE06": 8.4, "DD-r²SCAN": 8.2, "r²SCAN": 8.0}, "slopes_of_the_formation_energy": {"meV_per_%_of_biaxial_strain": {"(0 0 1)": {"HSE06": -55, "DD-r²SCAN": -57, "r²SCAN": -51}}, "meV_per_%_of_strain_under_uniaxial_stress": {"[1 0 0]": {"HSE06": -16, "DD-r²SCAN": -17, "r²SCAN": -14}}}}, {"charge": 0, "net_spin_μB": 0, "structure_in_HSE06": {"point_group_within_0.1_Å": "m", "in_words": "One Ge has 3 O at 1.78 to 1.79 Å and 1 N at 1.79 Å, and lies on a site of Ga, which in the perfect crystal has 4 neighbours at a mean 1.84 Å. One N has 1 Ge at 1.79 Å and 3 Ga at 1.98 to 2.03 Å, and lies on a site of O, which in the perfect crystal has 4 neighbours at a mean 2.01 Å.", "nearest_atoms_Å": ["Ge 0.64 0.00 -0.62", "N -0.65 0.00 0.61", "O 0.27 0.00 -2.37", "O 1.65 -1.46 -0.42", "O 1.65 1.46 -0.42", "Ga -2.50 0.00 -0.07", "Ga -0.80 1.48 1.99", "Ga -0.80 -1.48 1.99"]}, "Bader_charges_and_volumes_in_HSE06": "Ge +2.40 e and 7.9 Å³; N -1.65 e and 12.6 Å³", "elastic_dipole_eV": {"HSE06": [2.4, 0.1, 0.0, 0.0, 0.7, 0.0], "DD-r²SCAN": [2.5, 0.3, 0.0, 0.0, 0.7, 0.0], "r²SCAN": [2.4, 0.3, 0.1, 0.0, 0.7, 0.0]}, "relaxation_volume_Å3": {"HSE06": 0.9, "DD-r²SCAN": 1.0, "r²SCAN": 1.1}, "slopes_of_the_formation_energy": {"meV_per_%_of_biaxial_strain": {"(0 0 1)": {"HSE06": -26, "DD-r²SCAN": -28, "r²SCAN": -27}}, "meV_per_%_of_strain_under_uniaxial_stress": {"[1 0 0]": {"HSE06": -26, "DD-r²SCAN": -26, "r²SCAN": -25}}}}], "levels": [{"transition": "(+2/+1)", "notes": ["These charges' lowest forms are different centres, on unlike sites, along unlike axes or with their parts exchanged. So this level and its shifts hold only if the defect can move from one to the other.", "In r²SCAN it lies outside the gap."], "above_the_valence_band_eV": {"HSE06": 1.08, "DD-r²SCAN": 1.41, "r²SCAN": -0.03}, "growth_of_its_distance_from_the_valence_band_meV_per_GPa": {"HSE06": -4, "DD-r²SCAN": -5, "r²SCAN": -6}, "growth_of_its_distance_from_the_conduction_band_meV_per_GPa": {"HSE06": 50, "DD-r²SCAN": 49, "r²SCAN": 51}}, {"transition": "(+1/0)", "notes": ["These charges' lowest forms are different centres, on unlike sites, along unlike axes or with their parts exchanged. So this level and its shifts hold only if the defect can move from one to the other."], "above_the_valence_band_eV": {"HSE06": 1.77, "DD-r²SCAN": 2.61, "r²SCAN": 1.02}, "growth_of_its_distance_from_the_valence_band_meV_per_GPa": {"HSE06": 0, "DD-r²SCAN": 0, "r²SCAN": 2}, "growth_of_its_distance_from_the_conduction_band_meV_per_GPa": {"HSE06": 46, "DD-r²SCAN": 45, "r²SCAN": 43}}], "agreement_of_the_methods": "Each of the defect's volumes and slopes has 3 methods. Of the 14 that aren't close to zero, they agree on every sign, and their range is a median 10% of the largest size. They agree on the order of the charges' volumes.", "series_in_HSE06": {"hydrostatic_pressure": {"volume_change_%": [-1.5, 0.0, 1.5], "pressure_GPa": [2.8, 0.0, -2.63], "band_gap_eV": [4.316, 4.19, 4.065], "charge_+2": {"change_in_formation_energy_meV": [29, 0, -28], "the_same_at_the_conduction_band_meV": [281, 0, -278], "mean_distance_from_N_to_its_1_nearest_O_Å": [1.499, 1.501, 1.502], "mean_distance_from_Ge_to_its_5_nearest_O_Å": [1.912, 1.92, 1.927]}, "charge_+1": {"change_in_formation_energy_meV": [16, 0, -17], "the_same_at_the_conduction_band_meV": [142, 0, -142], "mean_distance_from_Ge_to_its_3_nearest_O_Å": [1.76, 1.765, 1.769], "mean_distance_from_N_to_its_1_nearest_Ge_Å": [1.825, 1.831, 1.837]}, "charge_0": {"change_in_formation_energy_meV": [16, 0, -16], "mean_distance_from_Ge_to_its_3_nearest_O_Å": [1.782, 1.787, 1.791], "mean_distance_from_N_to_its_1_nearest_Ge_Å": [1.779, 1.787, 1.796]}, "(+2/+1)_between_different_centres_above_the_valence_band_eV": [1.065, 1.078, 1.088], "(+1/0)_between_different_centres_above_the_valence_band_eV": [1.77, 1.771, 1.772]}, "biaxial_strain_on_(0 0 1)": {"strain_%": [-2.0, -1.0, 0.0, 1.0, 2.0], "stress_GPa": [-7.17, -3.62, 0.0, 3.62, 7.17], "volume_change_per_unit_strain": 1.39, "band_gap_eV": [4.386, 4.293, 4.19, 4.038, 3.861], "rise_of_the_valence_top_beyond_its_mean_slope_meV": [-2, -1, 0, 41, 98], "charge_+2": {"change_in_formation_energy_meV": [317, 154, 0, -69, -103], "the_same_at_the_conduction_band_meV": [708, 360, 0, -373, -762], "mean_distance_from_N_to_its_1_nearest_O_Å": [1.502, 1.501, 1.501, 1.501, 1.5], "mean_distance_from_Ge_to_its_5_nearest_O_Å": [1.906, 1.913, 1.92, 1.927, 1.934]}, "charge_+1": {"change_in_formation_energy_meV": [101, 53, 0, -15, -16], "the_same_at_the_conduction_band_meV": [296, 156, 0, -167, -346], "mean_distance_from_Ge_to_its_3_nearest_O_Å": [1.759, 1.762, 1.765, 1.768, 1.771], "mean_distance_from_N_to_its_1_nearest_Ge_Å": [1.815, 1.823, 1.831, 1.839, 1.848]}, "charge_0": {"change_in_formation_energy_meV": [57, 27, 0, -24, -47], "mean_distance_from_Ge_to_its_3_nearest_O_Å": [1.778, 1.782, 1.787, 1.791, 1.796], "mean_distance_from_N_to_its_1_nearest_Ge_Å": [1.777, 1.782, 1.787, 1.794, 1.8]}, "(+2/+1)_between_different_centres_above_the_valence_band_eV": [0.862, 0.976, 1.078, 1.131, 1.164], "(+1/0)_between_different_centres_above_the_valence_band_eV": [1.727, 1.745, 1.771, 1.762, 1.74]}, "uniaxial_stress_along_[1 0 0]": {"strain_%": [-1.0, 0.0, 1.0], "stress_GPa": [-1.6, 0.0, 1.59], "volume_change_per_unit_strain": 0.39, "band_gap_eV": [4.221, 4.19, 4.157], "charge_+2": {"change_in_formation_energy_meV": [87, 0, -81], "the_same_at_the_conduction_band_meV": [149, 0, -147], "mean_distance_from_N_to_its_1_nearest_O_Å": [1.502, 1.501, 1.5], "mean_distance_from_Ge_to_its_5_nearest_O_Å": [1.92, 1.92, 1.919]}, "charge_+1": {"change_in_formation_energy_meV": [15, 0, -15], "the_same_at_the_conduction_band_meV": [46, 0, -48], "mean_distance_from_Ge_to_its_3_nearest_O_Å": [1.764, 1.765, 1.766], "mean_distance_from_N_to_its_1_nearest_Ge_Å": [1.83, 1.831, 1.831]}, "charge_0": {"change_in_formation_energy_meV": [26, 0, -26], "mean_distance_from_Ge_to_its_3_nearest_O_Å": [1.786, 1.787, 1.787], "mean_distance_from_N_to_its_1_nearest_Ge_Å": [1.785, 1.787, 1.79]}, "(+2/+1)_between_different_centres_above_the_valence_band_eV": [1.006, 1.078, 1.144], "(+1/0)_between_different_centres_above_the_valence_band_eV": [1.781, 1.771, 1.76]}}, "run_times": ["HSE06 relaxation and search for lower states of the perfect supercell, in the DFT code (170 atoms): 29 s on one H200.", "HSE06 relaxation and search for lower states, in the DFT code, 3 runs (170 atoms): 31 to 32 s each on one H100.", "HSE06 relaxations and searches for lower states under strain of the perfect supercell, in the DFT code, 2 runs (170 atoms): 53 to 57 s each on one H200.", "HSE06 relaxations and searches for lower states under strain of the perfect supercell, in the DFT code (170 atoms): 91 s on one H100.", "HSE06 relaxations and searches for lower states under strain, in the DFT code, 3 runs (170 atoms): 183 to 210 s each on one H100.", "DD-r²SCAN relaxation and search for lower states of the perfect supercell, in the DFT code (170 atoms): 42 s on one H200.", "DD-r²SCAN relaxation and search for lower states, in the DFT code, 3 runs (170 atoms): 39 to 51 s each on one H100.", "r²SCAN relaxation and search for lower states of the perfect supercell, in the DFT code (170 atoms): 139 s on 8 vCPUs (AMD EPYC).", "r²SCAN relaxation and search for lower states, in the DFT code, 3 runs (170 atoms): 435 to 494 s each on 8 vCPUs (Intel Xeon)."]}